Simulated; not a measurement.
{"material": "amorphous Si₅₂La₄₈ oxynitride with 6% N", "family": "silicate, aluminate and oxynitride glasses", "design": {"Al": 0, "Mg": 0, "Sr": 0, "La": 48, "Y": 0, "Sc": 0, "Ta": 0, "Ti": 0, "nitrogen": 6}, "nominal_atomic_percent": {"Si": 19.2, "La": 17.72, "O": 59.3, "N": 3.79}, "method": "One small cell of this glass, which a learned potential quenched from the melt. r²SCAN in the DFT code relaxed the atoms without spin, in a cell whose volume the potential had set, and HSE06 was run on the result. A gap lies between a cell's highest filled and lowest empty levels at Γ, so tail and defect states count. The formation energy is from the elements' crystals and O₂ and N₂ molecules, with no correction. The quench is many orders of magnitude faster than any real melt's, and the glass has no hydrogen or pores, so a deposited film may be denser or lighter. This composition may crystallise, unmix or lose nitrogen when it is really melted.", "check_against_measurements": "None of these values has been checked against measurements.", "atoms_in_the_cell": {"La": 13, "N": 3, "O": 45, "Si": 15}, "shows_crystalline_order": false, "formation_energy_ev_per_atom": -3.189, "r2scan_gap_ev": 3.752, "hse06_gap_ev": 4.751, "relaxation": {"converged": true, "steps": 6, "energy_change_ev": -0.101, "largest_force_left_ev_per_angstrom": 0.048}, "structure_from_the_learned_potential": {"cubic_cell_side_angstrom": 10.367, "positions_angstrom": {"La": [[6.513, 0.159, 1.11], [9.396, 4.583, 4.291], [5.999, 9.451, 7.893], [3.914, 4.721, 8.418], [7.836, 2.954, 9.14], [0.417, 9.124, 0.75], [8.373, 9.173, 4.24], [2.343, 8.284, 7.905], [2.274, 5.586, 1.217], [2.388, 1.688, 10.107], [1.561, 1.084, 3.622], [9.962, 0.272, 7.703], [0.442, 4.486, 7.85]], "N": [[7.496, 0.984, 7.768], [6.446, 5.752, 6.053], [7.924, 3.209, 5.939]], "O": [[4.635, 7.47, 7.195], [7.589, 9.181, 9.8], [2.919, 2.511, 2.116], [1.136, 4.571, 5.45], [4.041, 7.902, 2.062], [3.689, 1.4, 5.175], [6.144, 6.418, 2.372], [10.04, 2.37, 8.456], [9.816, 2.293, 3.242], [8.958, 0.659, 5.535], [9.611, 5.005, 1.979], [5.99, 3.771, 7.781], [3.83, 10.27, 7.373], [8.143, 2.087, 0.953], [6.367, 0.889, 5.308], [1.793, 7.142, 4.899], [8.771, 10.345, 2.163], [0.57, 9.338, 3.812], [8.738, 7.075, 0.493], [1.528, 0.616, 6.191], [4.928, 1.985, 0.478], [5.203, 4.032, 2.182], [7.47, 6.921, 8.459], [4.943, 7.505, 4.516], [9.365, 4.823, 9.672], [2.581, 5.147, 3.363], [1.4, 10.146, 9.146], [2.526, 7.854, 10.3], [6.335, 8.995, 2.892], [2.203, 4.006, 9.867], [2.636, 10.031, 1.43], [9.08, 5.801, 6.622], [5.231, 1.624, 3.084], [3.709, 5.52, 5.766], [7.22, 4.881, 0.63], [0.409, 1.185, 1.155], [9.611, 7.111, 4.102], [7.607, 8.206, 6.288], [4.651, 5.587, 0.191], [2.084, 6.081, 8.007], [4.764, 9.347, 10.237], [9.857, 8.287, 8.825], [5.386, 3.372, 5.167], [1.092, 7.394, 2.225], [2.978, 2.442, 7.648]], "Si": [[9.349, 1.519, 1.885], [3.531, 8.825, 0.79], [2.991, 1.126, 6.7], [5.775, 5.259, 1.289], [2.311, 5.543, 4.877], [8.797, 5.424, 0.68], [6.475, 4.022, 6.237], [8.423, 7.84, 9.433], [7.712, 1.523, 6.17], [5.372, 7.709, 2.974], [0.72, 7.709, 3.767], [4.511, 2.59, 1.926], [5.193, 1.843, 4.706], [4.956, 6.606, 5.858], [7.746, 6.662, 6.818]]}}, "structure_relaxed_by_dft": {"cubic_cell_side_angstrom": 10.367, "positions_angstrom": {"La": [[6.534, 0.154, 1.084], [9.38, 4.598, 4.328], [6.002, 9.472, 7.87], [3.914, 4.703, 8.415], [7.866, 2.973, 9.117], [0.42, 9.101, 0.767], [8.359, 9.152, 4.241], [2.348, 8.293, 7.899], [2.289, 5.582, 1.213], [2.332, 1.686, 10.084], [1.566, 1.103, 3.604], [9.95, 0.263, 7.703], [0.47, 4.49, 7.88]], "N": [[7.523, 0.987, 7.771], [6.458, 5.757, 6.041], [7.927, 3.201, 5.941]], "O": [[4.64, 7.501, 7.15], [7.619, 9.204, 9.766], [2.927, 2.525, 2.102], [1.159, 4.562, 5.442], [4.035, 7.888, 2.047], [3.686, 1.415, 5.159], [6.131, 6.401, 2.379], [10.1, 2.332, 8.533], [9.82, 2.313, 3.235], [8.934, 0.648, 5.512], [9.495, 5.042, 2.048], [5.99, 3.781, 7.775], [3.84, 10.325, 7.388], [8.165, 2.074, 0.935], [6.347, 0.902, 5.324], [1.797, 7.125, 4.883], [8.737, 10.362, 2.205], [0.575, 9.332, 3.806], [8.702, 7.103, 0.521], [1.539, 0.62, 6.178], [4.941, 1.96, 0.479], [5.216, 4.012, 2.173], [7.479, 6.911, 8.465], [4.944, 7.505, 4.5], [9.412, 4.857, 9.724], [2.642, 5.129, 3.354], [1.4, 10.13, 9.163], [2.521, 7.841, 10.308], [6.339, 8.977, 2.862], [2.176, 4.006, 9.834], [2.642, 10.022, 1.442], [9.087, 5.806, 6.638], [5.244, 1.619, 3.074], [3.715, 5.516, 5.767], [7.199, 4.882, 0.597], [0.41, 1.148, 1.194], [9.606, 7.128, 4.143], [7.601, 8.207, 6.306], [4.633, 5.582, 0.203], [2.099, 6.1, 8.002], [4.747, 9.351, 10.226], [9.873, 8.254, 8.847], [5.382, 3.378, 5.167], [1.07, 7.344, 2.238], [2.952, 2.469, 7.623]], "Si": [[9.344, 1.513, 1.897], [3.527, 8.823, 0.784], [2.988, 1.149, 6.69], [5.769, 5.248, 1.288], [2.328, 5.534, 4.854], [8.764, 5.452, 0.705], [6.478, 4.022, 6.235], [8.427, 7.834, 9.434], [7.708, 1.518, 6.163], [5.36, 7.707, 2.952], [0.713, 7.705, 3.771], [4.521, 2.578, 1.912], [5.186, 1.853, 4.692], [4.956, 6.602, 5.842], [7.752, 6.662, 6.828]]}}, "run_times": ["a learned potential's quench at 7 K/ps in LAMMPS, 4 melts to a run, 4 runs (401 atoms): 2,391 to 4,129 s each on 4 vCPUs (AMD EPYC, Intel Xeon).", "a learned potential's quench of 6 small cells in LAMMPS (81 atoms): 235 s on 4 vCPUs (AMD EPYC).", "r²SCAN relaxation, 6 runs (76 to 81 atoms): 47 to 122 s each on 16 vCPUs (AMD EPYC, Intel Xeon).", "r²SCAN single point, 6 runs (76 to 81 atoms): 9 to 21 s each on 16 vCPUs (AMD EPYC, Intel Xeon).", "HSE06 single point, 6 runs (76 to 81 atoms): 23 to 39 s each on 16 vCPUs (Intel Xeon)."]}